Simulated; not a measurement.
{"property": "segregation of a dopant, solute or vacancy to a planar fault", "host": "Ag", "host_structure": "fcc", "fault": "top of the slip by 1/6[1 1 -2] on (1 1 1)", "guest": "Te on a site of Ag", "series": ["Guests on sites of Ag at the top of the slip by 1/6[1 1 -2] on (1 1 1) in fcc Ag"], "definition": "A segregation energy is that of the cell with the guest at a site, less that with it at the reference, 10.7 Å from the fault's middle. A negative one means that the fault binds the guest. The crystal has slipped by 0.52 of the vector, where its energy is highest, so a negative one lowers the barrier to slip.", "method": "r²SCAN, with plane waves and PAW, in a fixed periodic cell of 108 sites, in which the faults lie 21 Å apart and the guest 10.1 Å from its images. The learned potential PET-MAD, which knows no charge, relaxed 15 starts, with the guest or its neighbours pushed off each site. r²SCAN relaxed every atom, from each ideal site, keeping each start's symmetry, with each atomic plane's centre held sideways. The plane waves faded out smoothly about a cutoff of 420 eV, with Gaussian smearing of 0.2 eV, and energies are taken to zero width. It was relaxed on 4×4×1 k-points, and its energy is on 6×6×2. The DFT code's search for lower electronic states ran on each final structure, on the coarser mesh, and included magnetic ones. PBEsol and RPBE repeated the main sites as single points on r²SCAN's structures, at 330 and 330 eV. The structures were scaled by 0.988 for PBEsol and 1.026 for RPBE, which brings the pure host to that functional's own volume. There is no spin–orbit coupling, and no vibration or temperature. Neighbours are listed out to 3.54 Å, or to 1.22 times the nearest one's distance if that is more.", "known_errors": "These segregation energies haven't been checked against measurements. Wider or longer cells, or denser k-meshes, moved the energies of ten substitutional solutes in nonmagnetic elemental metals by 0.005 eV (5%) on average, and at most by 0.02. Larger cells weren't tried in compounds. A search with three times the starts and no symmetry changed one of 13 cases drawn at random, none of them an interstitial, by over 0.01 eV. That was Ni in TiN, by 0.06, which can leave its site in several directions. A metal's expansion is an estimate, corrected by the finer mesh's stress and a guessed stiffness, and can differ by 0.05 Å from its relaxed structure's.", "segregation_energy_on_the_site_nearest_the_fault's_middle_eV": {"r2SCAN": -0.121, "PBEsol": -0.134, "RPBE": -0.09}, "agreement": "The methods agree on the sign. They span 0.044, or 38% of their mean size.", "sites": [{"height_ang": -1.22, "segregation_energy_eV": {"r2SCAN": -0.121, "PBEsol": -0.134, "RPBE": -0.09}, "r2SCAN": {"without_the_guest": {"neighbours_ang": "2 Ag at 2.839, 9 Ag at 2.904, 1 Ag at 3.479, 1 Ag at 3.527", "bader_charge_e": 0.0}, "neighbours_ang": "2 Ag at 2.917, 2 Ag at 2.958, 2 Ag at 2.979, 2 Ag at 2.998, 1 Ag at 3.003, 2 Ag at 3.017, 1 Ag at 3.503", "move_off_the_site_ang": 0.04, "bader_charge_e": -0.19, "segregation_on_the_coarser_mesh_eV": -0.12}}, {"height_ang": -3.59, "segregation_energy_eV": {"r2SCAN": -0.015, "PBEsol": -0.026, "RPBE": -0.008}, "r2SCAN": {"without_the_guest": {"neighbours_ang": "12 Ag at 2.903", "bader_charge_e": 0.0}, "neighbours_ang": "6 Ag at 2.973, 5 Ag at 2.996, 1 Ag at 3.000", "move_off_the_site_ang": 0.01, "bader_charge_e": -0.18, "segregation_on_the_coarser_mesh_eV": -0.006}}, {"height_ang": -5.96, "segregation_energy_eV": {"r2SCAN": 0.001}, "r2SCAN": {"without_the_guest": {"neighbours_ang": "12 Ag at 2.903", "bader_charge_e": 0.0}, "neighbours_ang": "6 Ag at 2.973, 6 Ag at 2.994", "move_off_the_site_ang": 0.0, "bader_charge_e": -0.18, "segregation_on_the_coarser_mesh_eV": 0.001}}, {"height_ang": -8.33, "segregation_energy_eV": {"r2SCAN": 0.001}, "r2SCAN": {"without_the_guest": {"neighbours_ang": "12 Ag at 2.903", "bader_charge_e": 0.0}, "neighbours_ang": "6 Ag at 2.973, 6 Ag at 2.993", "move_off_the_site_ang": 0.0, "bader_charge_e": -0.18, "segregation_on_the_coarser_mesh_eV": 0.0}}, {"height_ang": -10.7, "role": "the reference", "stands_at_eV": 0.0, "r2SCAN": {"without_the_guest": {"neighbours_ang": "12 Ag at 2.903", "bader_charge_e": 0.0}, "neighbours_ang": "6 Ag at 2.973, 6 Ag at 2.993", "move_off_the_site_ang": 0.0, "bader_charge_e": -0.18}}], "change_in_the_fault's_energy_for_each_percent_of_those_sites_mJ_per_m2": {"about": "It's an estimate for dilute guests spread at random, with no segregation. One part sums the energies on the 6 atomic planes of Ag nearest the fault, and is uncertain by about 0.7, from the reference alone. The other is from the fault's own stress, as each per cent changes the lattice by +0.225%, taken as alike along all axes.", "r2SCAN": -4.3, "its_parts": {"from_the_sites": -5.9, "from_the_lattice": 1.6}}, "relaxation_volume_at_the_reference_from_the_cell's_pressure_r2SCAN_ang3": 11.7, "clean_fault_r2SCAN": {"energy_mJ_per_m2": 103, "expansion_along_the_normal_ang": 0.07, "volume_for_each_site_ang3": 17.36}, "perfect_crystal_r2SCAN": {"space_group": "Fm-3m (225)", "unstrained_cell_to_which_the_indices_refer": {"a_ang": 4.105, "b_ang": 4.105, "c_ang": 4.105, "alpha": 90.0, "beta": 90.0, "gamma": 90.0}, "bulk_modulus_at_fixed_shape_and_sites_GPa": 103}, "structures_r2SCAN": {"about": "The atoms are those nearest the guest, in Å from it, with z along the fault's normal.", "cell_ang": [[8.708, -5.028, 0.0], [0.0, 10.055, 0.0], [0.755, 0.436, 21.407]], "at_a_height_of_-1.22_ang": ["Te 0.000 0.000 0.000", "Ag 0.784 -1.262 2.510", "Ag -0.701 1.310 2.510", "Ag 1.499 -2.550 -0.023", "Ag -1.458 2.573 -0.023", "Ag -1.500 -2.573 -0.037", "Ag -2.978 -0.012 -0.037", "Ag 1.513 2.588 -0.039", "Ag 2.997 0.017 -0.039", "Ag -1.472 -0.850 -2.475", "Ag 1.498 -0.847 -2.478", "Ag 0.016 1.721 -2.478", "Ag -2.168 -1.251 2.451", "Ag 2.253 1.301 2.445", "Ag 0.013 -3.350 -2.422", "Ag -2.895 1.686 -2.422", "Ag 2.922 1.687 -2.433", "Ag -0.686 -3.753 2.420", "Ag -3.593 1.282 2.420", "Ag 3.673 -1.232 2.421", "Ag 0.770 3.797 2.421", "Ag -0.694 -0.401 4.816", "Ag 2.218 -3.750 2.432", "Ag -2.138 3.796 2.432", "Ag 0.018 -5.013 -0.034", "Ag -4.333 2.522 -0.034", "Ag -4.349 -2.511 -0.043", "Ag -4.352 -0.832 -2.429", "Ag -2.897 -3.353 -2.429", "Ag 2.917 -3.346 -2.417"], "at_the_reference": ["Te 0.000 0.000 0.000", "Ag 1.486 2.575 0.001", "Ag 2.973 -0.001 0.001", "Ag -1.486 -2.575 -0.001", "Ag 1.487 -2.575 0.000", "Ag -2.973 0.001 -0.001", "Ag -1.487 2.575 0.000", "Ag 0.000 -1.718 2.451", "Ag 1.488 -0.859 -2.451", "Ag -1.488 0.859 2.451", "Ag 0.000 1.718 -2.451", "Ag 1.489 0.859 2.452", "Ag -1.489 -0.859 -2.452", "Ag 2.911 1.681 -2.394", "Ag -2.911 -1.681 2.394", "Ag 0.001 -3.362 -2.395", "Ag 2.911 -1.681 2.395", "Ag -2.911 1.681 -2.395", "Ag -0.001 3.362 2.395", "Ag 4.354 2.514 0.000", "Ag 0.000 5.028 0.000", "Ag -4.354 2.514 0.000", "Ag 2.907 3.356 2.387", "Ag -4.359 -0.839 -2.387", "Ag 4.359 0.839 2.387", "Ag -2.907 -3.356 -2.387", "Ag 1.454 -4.196 2.386", "Ag 2.907 -3.358 -2.386", "Ag -2.907 3.358 2.386", "Ag -1.454 4.196 -2.386"]}, "run_times": ["r²SCAN relaxation of the perfect crystal, in the DFT code (1 atoms): 11 s on 8 vCPUs (AMD EPYC).", "r²SCAN single points of the perfect crystal, in the DFT code (9 atoms): 43 s on 8 vCPUs (AMD EPYC).", "r²SCAN relaxations and single points along a slip, in the DFT code, 2 runs (9 atoms): 97 to 761 s each on 16 vCPUs (AMD EPYC).", "a search of a guest's sites and forms on the learned potential PET-MAD (108 atoms): 56 s on 16 vCPUs (AMD EPYC).", "r²SCAN runs of the wide cell without a guest, in the DFT code, 2 runs (108 atoms): 108 to 490 s each on 16 vCPUs (AMD EPYC, AMD EPYC 9755).", "r²SCAN relaxation and single point of a guest at one site, in the DFT code, 5 runs (108 atoms): 1,038 to 1,503 s each on 16 vCPUs (AMD EPYC 9755, Intel Xeon, Intel Xeon 6975P-C).", "PBEsol search for the perfect crystal's volume, in the DFT code (1 atoms): 5 s on 8 vCPUs (AMD EPYC).", "PBEsol single points on r²SCAN's structures, in the DFT code, 3 runs (108 atoms): 457 to 869 s each on 16 vCPUs (AMD EPYC, Intel Xeon).", "RPBE search for the perfect crystal's volume, in the DFT code (1 atoms): 6 s on 8 vCPUs (AMD EPYC).", "RPBE single points on r²SCAN's structures, in the DFT code, 3 runs (108 atoms): 281 to 776 s each on 16 vCPUs (AMD EPYC, Intel Xeon, Intel Xeon 6975P-C)."]}